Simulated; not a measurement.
{"series": "Au at the Σ5 (210)[001] symmetric tilt boundary of fcc metals", "what_changes": "the host", "about": "These values are gathered from the members' own records, and the series may have further members that aren't given here. A pair of members is compared in the methods that have both. The methods disagree on it if two put it in opposite orders, each by more than any stated margin, and it's otherwise too close to tell if one is within that margin. Signs are counted likewise. A percentage is null where the mean size is within the margin. Agreement between methods doesn't show that they're right.", "quantities": [{"quantity": "segregation energy, in eV: the guest's lowest form at the boundary less its lowest in the bulk, so negative where it's bound", "methods_and_checks": [{"for": ["Cu"], "about": "r²SCAN relaxations, from a learned potential's search, with the other methods as single points on those structures, scaled to their own lattices. They're at 0 K, with one guest in a small periodic cell. In our tests on 14 cases in metals, twice the area moved the lowest segregation energy by 0.04 eV on average (6% of the mean size, and at most 0.20 eV), and the change in the work of separation by 0.05 eV on average (5% of the mean size, and at most 0.39 eV). Harder searches on other potentials found a form over 0.05 eV lower, in the bulk or at the boundary, in none of 40 random cases, and on the faces in 1 of 40. This sort missed its lab check, of segregation energies in metals. Differences between guests' enthalpies in one metal were off by 0.43 eV, or 139% of their measured size. The median of three of our higher-energy boundaries stood for a polycrystal. Ours is the lowest site's energy at 0 K, while a measurement is made hot, and averages over many sites."}, {"for": ["Pt"], "about": "In our tests on 14 cases in metals, twice the area moved the lowest segregation energy by 0.04 eV on average (6% of the mean size, and at most 0.20 eV), and the change in the work of separation by 0.05 eV on average (5% of the mean size, and at most 0.39 eV). Harder searches on other potentials found a form over 0.05 eV lower, in the bulk or at the boundary, in none of 40 random cases, and on the faces in 1 of 40. This sort missed its lab check, of segregation energies in metals. Differences between guests' enthalpies in one metal were off by 0.43 eV, or 139% of their measured size. The median of three of our higher-energy boundaries stood for a polycrystal. Ours is the lowest site's energy at 0 K, while a measurement is made hot, and averages over many sites."}], "members": [{"member": "Cu", "r²SCAN": -0.61, "PBEsol": -0.58, "RPBE": -0.47}, {"member": "Pt"}]}, {"quantity": "change in the ideal work of separation, in eV for each guest, when the boundary is parted into two free faces, with the guest in its lowest form on or just under either face", "methods_and_checks": [{"for": ["Cu"], "about": "r²SCAN relaxations, from a learned potential's search, with the other methods as single points on those structures, scaled to their own lattices. They're at 0 K, with one guest in a small periodic cell. In our tests on 14 cases in metals, twice the area moved the lowest segregation energy by 0.04 eV on average (6% of the mean size, and at most 0.20 eV), and the change in the work of separation by 0.05 eV on average (5% of the mean size, and at most 0.39 eV). Harder searches on other potentials found a form over 0.05 eV lower, in the bulk or at the boundary, in none of 40 random cases, and on the faces in 1 of 40. This sort passed its lab check, of the sign of a guest's effect on cohesion in metals. Most of those measurements are loose, and the size of the change is unchecked."}, {"for": ["Pt"], "about": "In our tests on 14 cases in metals, twice the area moved the lowest segregation energy by 0.04 eV on average (6% of the mean size, and at most 0.20 eV), and the change in the work of separation by 0.05 eV on average (5% of the mean size, and at most 0.39 eV). Harder searches on other potentials found a form over 0.05 eV lower, in the bulk or at the boundary, in none of 40 random cases, and on the faces in 1 of 40. This sort passed its lab check, of the sign of a guest's effect on cohesion in metals. Most of those measurements are loose, and the size of the change is unchecked."}], "members": [{"member": "Cu", "r²SCAN": -0.08, "PBEsol": 0.01, "RPBE": -0.15}, {"member": "Pt"}]}]}